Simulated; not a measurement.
{"material": "amorphous Al₄₇Si₂₉Ta₁₉Ti₅ oxide", "family": "silicate, aluminate and oxynitride glasses", "design": {"Al": 47, "Mg": 0, "Sr": 0, "La": 0, "Y": 0, "Sc": 0, "Ta": 19, "Ti": 5, "nitrogen": 0}, "nominal_atomic_percent": {"Al": 16.43, "Si": 10.14, "Ta": 6.64, "Ti": 1.75, "O": 65.03}, "method": "One small cell of this glass, which a learned potential quenched from the melt. r²SCAN in the DFT code relaxed the atoms without spin, in a cell whose volume the potential had set, and HSE06 was run on the result. A gap lies between a cell's highest filled and lowest empty levels at Γ, so tail and defect states count. The formation energy is from the elements' crystals and O₂ and N₂ molecules, with no correction. The quench is many orders of magnitude faster than any real melt's, and the glass has no hydrogen or pores, so a deposited film may be denser or lighter. This composition may crystallise or unmix when it is really melted.", "check_against_measurements": "None of these values has been checked against measurements.", "atoms_in_the_cell": {"Al": 13, "O": 52, "Si": 8, "Ta": 5, "Ti": 2}, "shows_crystalline_order": false, "formation_energy_ev_per_atom": -3.022, "r2scan_gap_ev": 4.33, "hse06_gap_ev": 5.637, "relaxation": {"converged": true, "steps": 7, "energy_change_ev": -0.15, "largest_force_left_ev_per_angstrom": 0.031}, "structure_from_the_learned_potential": {"cubic_cell_side_angstrom": 10.353, "positions_angstrom": {"Al": [[0.576, 9.672, 9.782], [6.863, 4.653, 4.102], [3.787, 9.225, 2.6], [0.171, 6.337, 8.906], [5.721, 1.386, 6.922], [9.027, 3.914, 9.851], [10.06, 7.812, 2.942], [1.748, 3.59, 9.694], [9.083, 10.128, 5.029], [0.935, 3.148, 1.866], [7.501, 6.464, 9.804], [1.876, 8.416, 7.892], [3.097, 2.606, 7.646]], "O": [[8.714, 7.486, 1.87], [4.139, 8.269, 1.185], [5.144, 1.569, 5.315], [6.882, 5.188, 8.8], [4.557, 5.419, 7.352], [9.926, 0.401, 8.913], [7.552, 0.128, 4.26], [9.162, 3.163, 8.277], [1.47, 2.388, 8.303], [9.77, 1.014, 6.072], [7.261, 1.011, 1.827], [2.629, 5.971, 5.004], [6.585, 8.764, 2.55], [6.739, 0.012, 7.211], [4.014, 0.603, 0.26], [4.846, 9.13, 8.807], [0.435, 9.774, 1.113], [6.878, 6.278, 3.473], [0.418, 1.691, 2.623], [5.414, 2.747, 1.351], [7.808, 3.266, 0.462], [0.541, 8.06, 9.026], [8.76, 8.638, 5.937], [9.721, 6.729, 4.295], [3.376, 3.891, 8.839], [4.19, 6.219, 9.806], [5.355, 4.211, 4.927], [6.217, 2.984, 7.38], [9.145, 5.75, 9.86], [7.342, 3.412, 3.04], [1.988, 8.818, 6.219], [1.63, 5.369, 9.229], [6.944, 6.888, 6.691], [1.411, 4.529, 2.802], [3.627, 2.689, 3.464], [10.265, 9.568, 3.599], [3.176, 3.094, 6.027], [7.787, 4.898, 5.631], [6.345, 6.692, 0.92], [4.876, 8.29, 6.278], [2.477, 0.112, 2.557], [4.162, 1.176, 8.003], [3.497, 8.057, 3.853], [1.278, 7.298, 2.403], [0.217, 3.555, 0.305], [2.3, 9.795, 8.995], [2.457, 2.768, 0.907], [3.996, 5.8, 2.052], [9.959, 6.257, 7.238], [7.338, 7.994, 9.024], [4.989, 0.236, 2.821], [2.757, 6.935, 7.707]], "Si": [[4.327, 2.902, 4.928], [3.346, 5.6, 8.547], [7.034, 2.64, 1.678], [7.189, 7.304, 2.299], [6.658, 10.348, 2.951], [4.596, 6.778, 0.88], [3.863, 10.339, 9.152], [0.81, 0.148, 2.488]], "Ta": [[2.43, 6.041, 3.148], [6.298, 4.822, 7.088], [6.267, 8.617, 7.584], [3.891, 1.795, 1.792], [8.789, 6.749, 5.907]], "Ti": [[3.271, 7.657, 5.668], [10.066, 1.714, 7.726]]}}, "structure_relaxed_by_dft": {"cubic_cell_side_angstrom": 10.353, "positions_angstrom": {"Al": [[0.572, 9.663, 9.786], [6.866, 4.643, 4.115], [3.795, 9.221, 2.611], [0.152, 6.324, 8.898], [5.731, 1.372, 6.888], [9.016, 3.877, 9.84], [10.051, 7.837, 2.931], [1.752, 3.579, 9.691], [9.036, 10.125, 5.081], [0.931, 3.168, 1.882], [7.498, 6.467, 9.784], [1.885, 8.395, 7.883], [3.108, 2.605, 7.637]], "O": [[8.717, 7.487, 1.84], [4.132, 8.278, 1.181], [5.164, 1.573, 5.281], [6.872, 5.158, 8.825], [4.56, 5.418, 7.341], [9.949, 0.405, 8.91], [7.531, 0.118, 4.264], [9.172, 3.16, 8.257], [1.496, 2.36, 8.32], [9.756, 1.006, 6.087], [7.29, 0.992, 1.836], [2.594, 6.012, 5.004], [6.574, 8.75, 2.565], [6.781, 0.034, 7.203], [3.975, 0.656, 0.207], [4.891, 9.137, 8.804], [0.436, 9.764, 1.123], [6.899, 6.267, 3.469], [0.409, 1.704, 2.626], [5.414, 2.689, 1.387], [7.795, 3.255, 0.476], [0.544, 8.049, 9.021], [8.674, 8.632, 5.992], [9.696, 6.799, 4.304], [3.384, 3.89, 8.836], [4.185, 6.225, 9.81], [5.353, 4.224, 4.941], [6.188, 2.979, 7.362], [9.136, 5.721, 9.858], [7.341, 3.389, 3.06], [2.021, 8.82, 6.214], [1.617, 5.355, 9.218], [6.917, 6.869, 6.716], [1.399, 4.565, 2.794], [3.658, 2.705, 3.457], [10.24, 9.586, 3.607], [3.178, 3.101, 6.024], [7.789, 4.899, 5.636], [6.345, 6.691, 0.922], [4.879, 8.33, 6.298], [2.473, 0.107, 2.567], [4.158, 1.153, 7.947], [3.506, 8.033, 3.84], [1.284, 7.336, 2.429], [0.214, 3.529, 0.301], [2.313, 9.778, 8.97], [2.471, 2.813, 0.927], [3.998, 5.818, 2.064], [9.943, 6.268, 7.23], [7.358, 8.004, 9.02], [4.989, 0.245, 2.802], [2.771, 6.928, 7.702]], "Si": [[4.341, 2.914, 4.932], [3.353, 5.597, 8.538], [7.05, 2.605, 1.699], [7.194, 7.296, 2.298], [6.657, 10.334, 2.943], [4.596, 6.782, 0.888], [3.875, 10.334, 9.12], [0.798, 0.158, 2.504]], "Ta": [[2.426, 6.07, 3.161], [6.303, 4.814, 7.103], [6.311, 8.632, 7.558], [3.873, 1.79, 1.804], [8.762, 6.736, 5.905]], "Ti": [[3.3, 7.675, 5.663], [10.087, 1.712, 7.724]]}}, "run_times": ["a learned potential's quench at 7 K/ps in LAMMPS, 4 melts to a run, 4 runs (398 to 400 atoms): 3,611 to 5,152 s each on 4 vCPUs (AMD EPYC).", "a learned potential's quench of 6 small cells in LAMMPS (80 atoms): 191 s on 4 vCPUs (AMD EPYC).", "r²SCAN relaxation, 6 runs (77 to 83 atoms): 30 to 74 s each on 16 vCPUs (AMD EPYC, Intel Xeon).", "r²SCAN single point, 6 runs (77 to 83 atoms): 8 to 14 s each on 16 vCPUs (AMD EPYC, Intel Xeon).", "HSE06 single point, 6 runs (77 to 83 atoms): 14 to 24 s each on 16 vCPUs (AMD EPYC, Intel Xeon)."]}